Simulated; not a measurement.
{"formula": "SrB2O4", "space_group": "P2_1/c", "property": "elastic stiffness", "method": {"name": "r²SCAN, from the stresses under strains of about 1% with the atoms relaxed, at 0 K", "program": "dft", "known_error": "In our tests of r²SCAN on semiconductors and insulators without moments, the bulk modulus was typically 6% from the measured one (167 crystals), and the shear modulus 4%, mostly too high (57)."}, "notes": ["The constants are the independent ones, in Voigt's notation, with x along a and y in the plane of a and b.", "The first three moduli are a polycrystal's, as Hill's means of Reuss's and Voigt's bounds, and they give the sound speeds and the Debye temperature. The hydrostatic bulk modulus is a single crystal's, in the limit of zero pressure. The minimum conductivity is Cahill's estimate of what vibrations alone would carry in the same solid fully disordered, at high temperature, and isn't the crystal's.", "An elastically stable crystal can still have unstable vibrations.", "The remaining notes are on the crystal's structure and ground state.", "The gap in r²SCAN is typically 20 to 30% too narrow, by our tests."], "values": {"bulk_modulus_GPa": 117, "shear_modulus_GPa": 73.5, "young_modulus_GPa": 182, "poisson_ratio": 0.24, "elastically_stable": true, "elastic_constants_GPa": {"C11": 173, "C12": 76.1, "C13": 73.7, "C22": 260, "C23": 59.3, "C33": 247, "C44": 93.8, "C55": 64.5, "C66": 76.0, "C15": -13.9, "C25": -9.2, "C35": -42.9, "C46": -29.3}, "density_g_per_cm3": 4.08, "hydrostatic_bulk_modulus_GPa": 112, "bulk_modulus_bounds_GPa": [112, 122], "shear_modulus_bounds_GPa": [68.8, 78.3], "universal_anisotropy_index": 0.77, "bulk_over_shear_modulus": 1.59, "young_moduli_along_x_y_z_GPa": [137, 223, 192], "linear_compressibilities_along_x_y_z_per_TPa": [3.82, 2.17, 2.92], "longitudinal_sound_speed_km_per_s": 7.26, "transverse_sound_speed_km_per_s": 4.25, "mean_sound_speed_km_per_s": 4.71, "debye_temperature_K": 649, "minimum_lattice_thermal_conductivity_W_per_m_K": 1.9}, "structure": {"cell": {"a": 5.369, "b": 11.353, "c": 4.893, "beta": 108.97}, "sites": [["Sr", "4e", 0.1872, 0.1037, 0.3277], ["B", "4e", 0.2711, 0.7289, 0.8001], ["B", "4e", 0.4623, 0.5846, 0.5508], ["O", "4e", 0.1106, 0.7377, 0.9951], ["O", "4e", 0.2908, 0.0108, 0.8607], ["O", "4e", 0.3668, 0.6084, 0.7917], ["O", "4e", 0.4983, 0.69, 0.4071]], "relaxed_in": "r²SCAN", "starting_structure": "a guess, made by putting other elements into another crystal's structure, and relaxing or resizing it with learned potentials"}, "ground_state": {"method": "r²SCAN", "program": "dft", "energy_above_hull_meV_per_atom": 0, "magnetic_order": "none"}, "run_times": {"this_property": ["r²SCAN relaxation in a fixed cell for the elastic constants, 9 runs (28 atoms, 72 k-points): from 12 s to 59 s (both of those: 5 steps) on 16 vCPUs, summing to 3.9 min."]}}